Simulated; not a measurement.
{"material": "amorphous Si₉₀La₁₀ oxide", "family": "silicate, aluminate and oxynitride glasses", "design": {"Al": 0, "Mg": 0, "Sr": 0, "La": 10, "Y": 0, "Sc": 0, "Ta": 0, "Ti": 0, "nitrogen": 0}, "nominal_atomic_percent": {"Si": 30.51, "La": 3.39, "O": 66.1}, "method": "One small cell of this glass, which a learned potential quenched from the melt. r²SCAN in the DFT code relaxed the atoms without spin, in a cell whose volume the potential had set, and HSE06 was run on the result. A gap lies between a cell's highest filled and lowest empty levels at Γ, so tail and defect states count. The formation energy is from the elements' crystals and O₂ and N₂ molecules, with no correction. The quench is many orders of magnitude faster than any real melt's, and the glass has no hydrogen or pores, so a deposited film may be denser or lighter. This composition may crystallise or unmix when it is really melted.", "check_against_measurements": "None of these values has been checked against measurements.", "atoms_in_the_cell": {"La": 4, "O": 54, "Si": 24}, "shows_crystalline_order": false, "formation_energy_ev_per_atom": -3.019, "r2scan_gap_ev": 4.729, "hse06_gap_ev": 5.938, "relaxation": {"converged": true, "steps": 9, "energy_change_ev": -0.117, "largest_force_left_ev_per_angstrom": 0.042}, "structure_from_the_learned_potential": {"cubic_cell_side_angstrom": 10.836, "positions_angstrom": {"La": [[10.43, 3.186, 9.451], [1.647, 4.987, 1.18], [4.956, 7.559, 1.796], [6.699, 7.52, 9.117]], "O": [[0.142, 9.849, 3.428], [2.606, 5.07, 8.02], [9.777, 5.119, 6.616], [8.929, 5.829, 1.283], [6.104, 5.822, 10.477], [9.388, 5.48, 9.255], [5.814, 10.247, 8.548], [1.937, 7.981, 3.771], [8.588, 9.808, 4.439], [7.91, 6.789, 7.39], [4.5, 3.886, 9.463], [10.457, 1.338, 8.322], [2.406, 10.462, 4.599], [5.189, 3.813, 1.153], [9.287, 10.061, 7.168], [4.547, 6.753, 7.204], [10.515, 7.347, 7.765], [0.69, 8.863, 5.851], [8.985, 10.161, 1.709], [1.042, 1.726, 3.849], [7.697, 3.307, 1.801], [3.346, 2.077, 4.945], [4.696, 0.581, 6.537], [3.621, 5.761, 0.311], [8.654, 7.708, 10.298], [7.769, 3.84, 5.543], [5.289, 3.309, 6.172], [6.111, 5.856, 5.446], [8.892, 5.638, 3.986], [7.104, 10.526, 10.756], [6.905, 6.935, 2.658], [9.662, 1.122, 5.392], [5.903, 3.85, 3.668], [0.733, 9.714, 8.33], [4.9, 9.795, 2.322], [9.399, 7.858, 2.858], [5.864, 8.759, 6.357], [3.209, 1.046, 2.467], [9.543, 10.252, 9.866], [3.238, 2.525, 7.61], [10.38, 3.489, 0.989], [2.497, 6.074, 5.634], [9.484, 1.791, 2.887], [0.313, 6.406, 0.101], [5.772, 1.539, 2.313], [4.616, 0.461, 0.162], [3.034, 5.838, 2.96], [8.944, 1.552, 0.289], [4.366, 7.523, 4.568], [1.868, 3.433, 9.839], [5.173, 8.736, 10.511], [7.177, 0.214, 6.255], [2.236, 7.703, 7.691], [10.289, 3.559, 4.676]], "Si": [[5.864, 10.356, 6.895], [10.351, 2.018, 4.231], [2.911, 6.776, 4.233], [10.207, 10.601, 8.419], [1.292, 9.302, 4.427], [9.361, 6.242, 7.73], [9.136, 2.612, 1.549], [8.455, 6.547, 2.686], [2.525, 1.116, 3.945], [4.625, 0.458, 1.848], [5.357, 7.246, 5.85], [9.548, 6.46, 10.723], [8.65, 10.76, 0.255], [9.441, 9.435, 3.091], [2.95, 6.37, 7.175], [4.887, 4.823, 10.745], [8.698, 10.714, 5.793], [6.23, 4.233, 5.208], [9.162, 4.598, 5.186], [6.145, 3.113, 2.243], [4.173, 2.12, 6.332], [3.059, 3.677, 8.751], [0.816, 8.411, 7.403], [5.601, 10.264, 10.205]]}}, "structure_relaxed_by_dft": {"cubic_cell_side_angstrom": 10.836, "positions_angstrom": {"La": [[10.551, 3.15, 9.456], [1.703, 4.963, 1.234], [4.969, 7.589, 1.792], [6.76, 7.578, 9.168]], "O": [[0.11, 9.864, 3.443], [2.606, 5.051, 7.994], [9.795, 5.073, 6.616], [8.96, 5.804, 1.29], [6.103, 5.934, 10.584], [9.445, 5.394, 9.259], [5.815, 10.283, 8.553], [1.901, 7.991, 3.758], [8.564, 9.754, 4.439], [7.895, 6.689, 7.446], [4.589, 3.993, 9.414], [10.412, 1.304, 8.326], [2.382, 10.477, 4.549], [5.185, 3.828, 1.125], [9.286, 10.015, 7.151], [4.518, 6.76, 7.204], [10.484, 7.314, 7.73], [0.715, 8.882, 5.87], [8.957, 10.11, 1.711], [1.033, 1.76, 3.813], [7.706, 3.333, 1.78], [3.318, 2.082, 4.958], [4.724, 0.607, 6.514], [3.603, 5.756, 0.31], [8.735, 7.641, 10.281], [7.741, 3.868, 5.537], [5.269, 3.349, 6.123], [6.076, 5.903, 5.415], [8.898, 5.63, 3.991], [7.06, 10.471, 10.784], [6.933, 6.937, 2.643], [9.682, 1.069, 5.38], [5.91, 3.908, 3.634], [0.69, 9.685, 8.371], [4.866, 9.84, 2.317], [9.441, 7.826, 2.853], [5.865, 8.773, 6.382], [3.218, 1.119, 2.461], [9.464, 10.215, 9.845], [3.305, 2.535, 7.63], [10.373, 3.445, 0.971], [2.463, 6.104, 5.626], [9.447, 1.774, 2.884], [0.36, 6.31, 0.109], [5.783, 1.571, 2.317], [4.617, 0.524, 0.156], [3.094, 5.893, 2.973], [8.898, 1.511, 0.305], [4.329, 7.599, 4.606], [1.982, 3.419, 9.861], [5.12, 8.757, 10.51], [7.193, 0.214, 6.257], [2.204, 7.688, 7.726], [10.254, 3.531, 4.67]], "Si": [[5.873, 10.376, 6.908], [10.327, 1.99, 4.215], [2.907, 6.82, 4.24], [10.165, 10.569, 8.429], [1.27, 9.314, 4.424], [9.354, 6.171, 7.748], [9.122, 2.59, 1.531], [8.472, 6.526, 2.674], [2.515, 1.132, 3.927], [4.628, 0.5, 1.84], [5.32, 7.28, 5.867], [9.601, 6.383, 10.723], [8.608, 10.728, 0.265], [9.428, 9.402, 3.089], [2.927, 6.371, 7.168], [4.91, 4.887, 10.748], [8.701, 10.669, 5.78], [6.217, 4.282, 5.176], [9.152, 4.588, 5.191], [6.151, 3.147, 2.22], [4.186, 2.141, 6.317], [3.137, 3.705, 8.757], [0.788, 8.394, 7.416], [5.552, 10.275, 10.217]]}}, "run_times": ["a learned potential's quench at 7 K/ps in LAMMPS, 4 melts to a run, 4 runs (399 to 401 atoms): 4,296 to 4,379 s each on 4 vCPUs (AMD EPYC).", "a learned potential's quench of 6 small cells in LAMMPS (80 atoms): 176 s on 4 vCPUs (AMD EPYC).", "r²SCAN relaxation, 6 runs (80 to 82 atoms): 25 to 199 s each on 16 vCPUs (AMD EPYC, Intel Xeon).", "r²SCAN single point, 6 runs (80 to 82 atoms): 5 to 6 s each on 16 vCPUs (AMD EPYC).", "HSE06 single point, 6 runs (80 to 82 atoms): 11 to 27 s each on 16 vCPUs (AMD EPYC, Intel Xeon)."]}